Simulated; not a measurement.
{"material": "amorphous Si₈₂Y₁₈ oxynitride with 15% N", "family": "silicate, aluminate and oxynitride glasses", "design": {"Al": 0, "Mg": 0, "Sr": 0, "La": 0, "Y": 18, "Sc": 0, "Ta": 0, "Ti": 0, "nitrogen": 15}, "nominal_atomic_percent": {"Si": 29.53, "Y": 6.48, "O": 54.39, "N": 9.6}, "method": "One small cell of this glass, which a learned potential quenched from the melt. r²SCAN in the DFT code relaxed the atoms without spin, in a cell whose volume the potential had set, and HSE06 was run on the result. A gap lies between a cell's highest filled and lowest empty levels at Γ, so tail and defect states count. The formation energy is from the elements' crystals and O₂ and N₂ molecules, with no correction. The quench is many orders of magnitude faster than any real melt's, and the glass has no hydrogen or pores, so a deposited film may be denser or lighter. This composition may crystallise, unmix or lose nitrogen when it is really melted.", "check_against_measurements": "None of these values has been checked against measurements.", "atoms_in_the_cell": {"N": 7, "O": 43, "Si": 23, "Y": 5}, "shows_crystalline_order": false, "formation_energy_ev_per_atom": -2.747, "r2scan_gap_ev": 3.842, "hse06_gap_ev": 4.802, "relaxation": {"converged": true, "steps": 6, "energy_change_ev": -0.084, "largest_force_left_ev_per_angstrom": 0.051}, "structure_from_the_learned_potential": {"cubic_cell_side_angstrom": 10.24, "positions_angstrom": {"N": [[3.282, 1.061, 5.17], [8.294, 5.095, 6.869], [10.206, 9.671, 1.246], [9.245, 9.078, 3.859], [8.47, 9.069, 6.233], [1.193, 9.945, 8.976], [6.724, 0.253, 3.884]], "O": [[3.124, 3.571, 6.57], [4.314, 1.649, 7.637], [6.576, 8.041, 4.586], [6.556, 0.078, 7.701], [5.031, 1.001, 2.053], [4.739, 6.366, 4.239], [6.613, 3.01, 5.847], [9.001, 4.886, 9.577], [2.601, 4.927, 4.354], [8.586, 2.714, 0.728], [0.695, 4.644, 6.081], [2.665, 0.231, 1.035], [5.672, 4.577, 0.581], [9.941, 6.647, 7.759], [7.008, 2.966, 2.646], [7.544, 10.21, 1.285], [2.706, 6.167, 6.829], [9.837, 6.881, 5.157], [9.305, 4.187, 2.885], [5.383, 7.217, 6.598], [5.582, 8.636, 1.944], [7.694, 3.004, 8.415], [8.262, 7.659, 1.023], [1.467, 10.089, 3.517], [8.448, 9.242, 9.199], [4.973, 0.371, 9.825], [9.486, 1.489, 2.944], [3.73, 8.673, 4.82], [4.783, 4.094, 3.065], [3.395, 6.164, 1.999], [1.558, 1.638, 7.181], [7.201, 6.733, 8.695], [3.675, 2.578, 0.305], [1.238, 9.013, 5.769], [0.756, 6.348, 1.806], [2.135, 8.027, 0.318], [9.286, 0.83, 7.61], [0.09, 2.5, 9.108], [6.922, 5.673, 2.428], [2.354, 5.567, 9.9], [4.695, 6.658, 9.104], [5.803, 4.751, 7.706], [4.053, 9.25, 7.769]], "Si": [[2.089, 6.462, 0.966], [6.232, 10.067, 2.282], [10.169, 10.22, 2.897], [2.318, 4.877, 5.975], [5.746, 6.402, 7.912], [8.924, 3.222, 9.492], [5.053, 7.698, 5.062], [6.155, 4.284, 2.1], [0.513, 1.088, 8.301], [8.598, 5.909, 8.39], [3.796, 5.404, 3.397], [2.486, 9.831, 4.811], [8.699, 2.818, 2.354], [4.983, 0.231, 8.2], [3.032, 1.898, 6.603], [7.626, 9.304, 4.653], [4.02, 1.079, 0.716], [7.12, 3.835, 7.099], [8.639, 9.194, 0.592], [9.915, 8.574, 5.384], [9.788, 5.726, 6.333], [8.155, 9.913, 7.725], [1.459, 9.604, 0.343]], "Y": [[3.995, 4.253, 9.323], [6.106, 6.967, 0.776], [9.12, 6.319, 2.712], [5.436, 2.012, 4.322], [2.554, 7.849, 8.227]]}}, "structure_relaxed_by_dft": {"cubic_cell_side_angstrom": 10.24, "positions_angstrom": {"N": [[3.289, 1.031, 5.188], [8.331, 5.054, 6.868], [10.205, 9.67, 1.246], [9.218, 9.088, 3.867], [8.446, 9.092, 6.236], [1.184, 9.933, 8.975], [6.692, 0.269, 3.892]], "O": [[3.121, 3.551, 6.527], [4.274, 1.651, 7.668], [6.558, 8.065, 4.579], [6.535, 0.109, 7.699], [5.024, 1.002, 2.052], [4.737, 6.358, 4.222], [6.591, 2.958, 5.887], [9.029, 4.888, 9.576], [2.599, 4.906, 4.321], [8.603, 2.729, 0.747], [0.702, 4.636, 6.05], [2.655, 0.235, 1.039], [5.685, 4.577, 0.589], [9.964, 6.636, 7.76], [7.029, 2.989, 2.669], [7.535, 10.212, 1.296], [2.703, 6.156, 6.789], [9.84, 6.888, 5.161], [9.34, 4.179, 2.911], [5.39, 7.209, 6.585], [5.563, 8.642, 1.944], [7.701, 3.001, 8.431], [8.265, 7.676, 1.037], [1.457, 10.077, 3.513], [8.417, 9.256, 9.209], [4.949, 0.35, 9.828], [9.479, 1.481, 2.952], [3.716, 8.664, 4.811], [4.799, 4.102, 3.051], [3.388, 6.14, 1.982], [1.534, 1.625, 7.178], [7.236, 6.737, 8.669], [3.653, 2.567, 0.315], [1.215, 9.026, 5.767], [0.768, 6.391, 1.805], [2.161, 8.045, 0.315], [9.266, 0.838, 7.614], [0.098, 2.486, 9.13], [6.961, 5.686, 2.413], [2.36, 5.612, 9.871], [4.729, 6.668, 9.093], [5.824, 4.748, 7.7], [4.047, 9.252, 7.755]], "Si": [[2.094, 6.489, 0.958], [6.215, 10.068, 2.286], [10.162, 10.214, 2.894], [2.324, 4.862, 5.941], [5.771, 6.396, 7.896], [8.941, 3.221, 9.503], [5.04, 7.692, 5.047], [6.182, 4.299, 2.107], [0.498, 1.082, 8.303], [8.622, 5.892, 8.379], [3.796, 5.399, 3.373], [2.476, 9.82, 4.815], [8.719, 2.823, 2.371], [4.96, 0.237, 8.207], [3.008, 1.882, 6.606], [7.61, 9.323, 4.66], [4.01, 1.071, 0.72], [7.131, 3.809, 7.103], [8.632, 9.212, 0.597], [9.896, 8.589, 5.389], [9.811, 5.724, 6.334], [8.13, 9.935, 7.734], [1.456, 9.608, 0.339]], "Y": [[4.004, 4.246, 9.374], [6.135, 6.992, 0.773], [9.148, 6.316, 2.728], [5.411, 2.012, 4.329], [2.578, 7.815, 8.24]]}}, "run_times": ["a learned potential's quench at 7 K/ps in LAMMPS, 4 melts to a run, 4 runs (397 to 400 atoms): 3,456 to 3,578 s each on 4 vCPUs (AMD EPYC).", "a learned potential's quench of 6 small cells in LAMMPS (78 atoms): 257 s on 4 vCPUs (AMD EPYC).", "r²SCAN relaxation, 6 runs (78 to 83 atoms): 33 to 94 s each on 16 vCPUs (Intel Xeon).", "r²SCAN single point, 6 runs (78 to 83 atoms): 7 to 16 s each on 16 vCPUs (Intel Xeon).", "HSE06 single point, 6 runs (78 to 83 atoms): 22 to 38 s each on 16 vCPUs (Intel Xeon)."]}